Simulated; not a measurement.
{"formula": "Ba5GaIr2O11", "space_group": "Pnma", "property": "effective masses", "method": {"name": "r²SCAN without spin–orbit coupling or phonons, as the bare bands' conductivity masses, averaged over each edge's carriers at 300 K", "program": "The DFT code and BoltzTraP2 26.3.1"}, "notes": ["A carrier's mass is the harmonic mean over directions.", "The distance to the next band is the least at one k-point, among the states within 0.1 eV of the edge.", "Spin–orbit coupling on its heavy atoms can change the masses markedly.", "The moments are held in their order, which a real crystal may have lost at 300 K. Another order, even of nearly the same energy, can halve or double a heavy mass.", "Values are capped at 50 mₑ. A heavier mass is only rough, and the interpolation's noise can make it far too light.", "The remaining notes are on the crystal's structure and ground state.", "The magnetic orders were compared without spin–orbit coupling, which is strong on Ir, and can change which is lowest.", "r²SCAN can choose the wrong magnetic order, or give one to a crystal that really has none."], "caution": "Some of these results are doubtful; see the notes after them.", "structure": {"cell": {"a": 18.866, "b": 5.789, "c": 11.166}, "sites": [["Ba", "4c", 0.026, 0.25, 0.1053], ["Ba", "4c", 0.0754, 0.25, 0.4691], ["Ba", "4c", 0.2489, 0.25, 0.8653], ["Ba", "4c", 0.3293, 0.25, 0.5403], ["Ba", "4c", 0.362, 0.25, 0.1841], ["Ga", "4c", 0.1891, 0.25, 0.233], ["Ir", "4c", 0.063, 0.25, 0.7856], ["Ir", "4c", 0.4385, 0.25, 0.7921], ["O", "4c", 0.1497, 0.25, 0.6853], ["O", "4c", 0.2302, 0.25, 0.0867], ["O", "4c", 0.2474, 0.25, 0.3605], ["O", "4c", 0.3988, 0.25, 0.9525], ["O", "4c", 0.471, 0.25, 0.6151], ["O", "8d", 0.0158, 0.0188, 0.6699], ["O", "8d", 0.1007, 0.0162, 0.8889], ["O", "8d", 0.1329, 0.5102, 0.2415]], "relaxed_in": "r²SCAN", "starting_structure": "a guess, made by putting other elements into another crystal's structure, and relaxing or resizing it with learned potentials"}, "values": {"electron_mass_mₑ": "over 50", "electron_masses_by_direction_mₑ": {"along b": 37, "along c": 48, "along a": "over 50"}, "electron_density_of_states_mass_mₑ": 9.8, "effective_density_of_conduction_states_at_300_K_per_cm3": 7.7e+20, "distance_to_the_next_conduction_band_of_its_spin_eV": 0.0, "hole_mass_mₑ": 4.0, "hole_masses_by_direction_mₑ": {"along b": 2.0, "along c": 5.6, "along a": 13}, "hole_density_of_states_mass_mₑ": 3.6, "effective_density_of_valence_states_at_300_K_per_cm3": 1.7e+20, "distance_to_the_next_valence_band_of_its_spin_eV": 0.0}, "ground_state": {"method": "r²SCAN", "program": "dft", "energy_above_hull_meV_per_atom": 0, "magnetic_order": "antiferromagnetic"}, "notes_on_the_results": {"notes": ["Electrons: 37.1 mₑ along b, 48.2 along c and 130 along a, with a harmonic mean of 54. Their density-of-states mass, with all bands and valleys, is 9.84 mₑ. At the edge's own wavevector, the next band of its spin lies 0.02 eV higher. Among the states within 0.1 eV of the edge, that vertical distance falls to zero.", "The gap of these bands, 0.20 eV, is well under HSE06's, 1.40, but HSE06 can overstate the gaps of such compounds, so either may be the nearer.", "The real crystal may be a metal, without these band edges.", "The magnetic cell is twice as large as the crystal's primitive cell. That folds the bands, so the next band can be the same one, brought from another wavevector.", "The remaining notes are on the crystal's structure and ground state.", "The ground state's band edges weren't searched for again with spin–orbit coupling, so its gap with that may be too wide.", "Without a U, the gap in r²SCAN of a compound with moments on an open d shell can be several times too narrow."], "on_the_method": {"known_error": "We have no test on magnets or on bands as narrow as its electrons' and holes', whose masses depend strongly on the functional, and whose real carriers often hop as small polarons."}}, "run_times": {"this_property": ["r²SCAN single point with band energies, 11 runs (152 atoms, 36 k-points, spin-polarised): from 3.5 min (bands at 11 k-points) to 25 min (bands at 80 k-points) on 16 vCPUs, summing to 2.7 h.", "BoltzTraP2, band interpolation and Boltzmann transport (152 atoms, 72 bands, 142 irreducible k-points): 9 s on 4 vCPUs (AMD EPYC).", "Together these used 44 vCPU-hours."]}}